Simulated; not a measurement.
{"subject": "a clean grain boundary", "material": "RuAl (CsCl type)", "boundary": "Σ3 (112)[1-10] symmetric tilt boundary", "method": "Plane-wave PAW DFT in our DFT code, at 0 K, without vibrations or spin–orbit coupling. The cell is a periodic bicrystal of 44 atoms, with two equivalent boundaries about 14 Å apart. r²SCAN relaxed its atoms (to 0.01 eV/Å, from a shaken start in place of the program's test for saddles) and its third vector, with the other two held at r²SCAN's bulk lattice. The boundary's energy is the bicrystal's excess over the perfect crystal, on the same k-points in the plane. The work of separation is the energy to part one boundary into two faces in the same repeat, so it has no plastic work and no larger reconstruction. The faces are as the cut leaves them, and may keep part of the boundary. r²SCAN relaxed the faces on a coarser mesh, and their energy is on the bicrystal's. The values in PBEsol and RPBE are single points on r²SCAN's structures, scaled evenly to each method's own bulk volume. The bicrystal's mesh has 160 k-points, a Gaussian smearing of 0.15 eV is extrapolated to none, and the smooth cutoff's middle is 450 eV in r²SCAN, 450 eV in PBEsol and 450 eV in RPBE. The search for lower electronic states was on for these energies.", "search": "Potentials only proposed the structures. 1,492 trials, many with annealing, varied the grains' slide and the boundary's number of atoms, in repeats of up to 4 coincidence cells, at the crystal's own composition. Most ran on the learned potential NEP89, and the learned potential PET-MAD ranked the best. The first two searches, which were independent, ended on the same energy. No other form came close on the potential, and r²SCAN relaxed this one. The cut is the weakest that the potential found among 24 flat and wavy ones.", "lab_check": "Our energies of conducting compounds' boundaries have no lab check, as we found no usable measurement.", "our_tests": "These are of samples from all our crystals. Of 62 boundaries searched again, about three times as long and from other seeds, 4 fell by 3 to 5% in energy and no other by over 1%. In 30, grains 1.7 times as thick changed the energy by 1.3% on average (at most 6.5%), and the excess volume by 0.03 Å (10% of its mean). Relaxing 13 again, with no symmetry and the program's own tolerances and test for saddles, left 12 within 0.5%, while one grain of the other transformed. On six, VASP's r²SCAN was within 3% of our DFT code's in the work of separation, and in the energy within 4%, or 0.003 J/m² for a twin of 0.02.", "doubts": ["Its work of separation is an upper bound, as a larger repeat or a further search may find a weaker cut."], "geometry": {"relation": "The upper grain is the lower one turned by 180° about the boundary's normal.", "disorientation_deg": 60.0, "lower_grain's_directions": {"x": "[1-10]", "y": "[11-1]"}, "r²SCAN_lattice_constants_A": [2.983, 2.983, 2.983], "in_series": ["symmetric tilt about [1-10], at 70.5° (the tilt angle, which is 0° on (001))", "symmetric tilt about [-111], at 60.0° (the tilt angle, which is 0° on (110))", "the misorientation of the (111) twin, on other planes through [1-10], at 90.0° (the plane's inclination to (111))"]}, "boundary_energy_J_m2": {"r²SCAN": 0.633, "PBEsol": 0.61, "RPBE": 0.557}, "work_of_separation_J_m2": {"r²SCAN": 4.86, "PBEsol": 5.12, "RPBE": 4.15}, "agreement": "The methods agree on the sign of the boundary's energy, and span 12% of r²SCAN's value. The methods agree on the sign of the work of separation, and span 20% of r²SCAN's value.", "r²SCAN_form": {"about": "A bond joins unlike atoms within 3.23 Å, so any between like atoms go uncounted. An atom is disturbed if its nearest shells, of twelve or more atoms, lie, as a root mean square, over a tenth of the shortest bond from their places in either grain. A hole's radius is the distance from its middle to the nearest nucleus. Counts are for one boundary.", "excess_volume_A3_per_A2": 0.14, "repeat_in_coincidence_cells": 1, "repeat's_area_A2": 21.8, "the_boundary's_plane_is": "a mirror", "disturbed_atoms_per_nm2": 27.5, "net_bonds_missing_per_nm2": 9.2, "bonds_cut_in_separation_per_nm2": 27.5, "shortest_distances_A": {"bicrystal": {"Al–Al": 2.72, "Al–Ru": 2.53, "Ru–Ru": 2.51}, "bulk": {"Al–Al": 2.98, "Al–Ru": 2.58, "Ru–Ru": 2.98}}, "roomiest_hole's_radius_A": {"bicrystal": 1.87, "bulk": 1.67}}, "r²SCAN_sites": {"about": "The 4 most disturbed of the boundary's unlike sites, and then the bulk's.", "columns": ["element", "height_over_the_boundary_A", "in_each_repeat", "bonds", "shortest_bond_A", "mean_bond_A", "voronoi_volume_A3", "bader_charge_e"], "rows": [["Al", 0.0, 1, 8, 2.56, 2.61, 13.8, 2.07], ["Ru", 0.0, 1, 8, 2.56, 2.64, 14.0, -2.06], ["Al", 1.36, 2, 7, 2.53, 2.59, 13.7, 1.98], ["Ru", 1.26, 2, 7, 2.57, 2.62, 13.6, -1.68], ["Ru", "bulk", null, 8, 2.58, 2.58, 13.3, -2.12], ["Al", "bulk", null, 8, 2.58, 2.58, 13.3, 2.12]]}, "r²SCAN_structure": {"about": "The relaxed bicrystal, in Cartesian Å. One boundary lies at z = 13.53, and the other at about 0.", "cell": [[4.219, 0.0, 0.0], [0.0, 5.167, 0.0], [0.0, 0.0, 27.069]], "atoms": ["Al 1.05 0.95 0.00", "Ru 1.05 3.52 0.00", "Ru 3.16 5.14 1.26", "Al 3.16 2.57 1.36", "Ru 1.05 1.68 2.46", "Al 1.05 4.27 2.52", "Ru 3.16 3.45 3.74", "Al 3.16 0.88 3.75", "Al 1.05 2.57 4.92", "Ru 1.05 5.16 4.93", "Ru 3.16 1.74 6.17", "Al 3.16 4.32 6.17", "Al 1.05 0.85 7.36", "Ru 1.05 3.43 7.37", "Ru 3.16 0.01 8.60", "Al 3.16 2.60 8.61", "Al 1.05 4.29 9.79", "Ru 1.05 1.71 9.80", "Al 3.16 0.90 11.02", "Ru 3.16 3.49 11.08", "Al 1.05 2.59 12.17", "Ru 1.05 0.03 12.28", "Al 3.16 4.21 13.53", "Ru 3.16 1.65 13.53", "Ru 1.05 0.03 14.79", "Al 1.05 2.59 14.90", "Ru 3.16 3.49 15.99", "Al 3.16 0.90 16.05", "Ru 1.05 1.71 17.27", "Al 1.05 4.29 17.28", "Al 3.16 2.60 18.45", "Ru 3.16 0.01 18.47", "Ru 1.05 3.43 19.70", "Al 1.05 0.85 19.70", "Al 3.16 4.32 20.90", "Ru 3.16 1.74 20.90", "Ru 1.05 5.16 22.14", "Al 1.05 2.57 22.15", "Al 3.16 0.88 23.32", "Ru 3.16 3.45 23.33", "Al 1.05 4.27 24.55", "Ru 1.05 1.68 24.61", "Al 3.16 2.57 25.71", "Ru 3.16 5.14 25.81"]}, "notes_on_the_results": {"doubts": ["In r²SCAN the cleaved cell is spin-polarised."]}, "run_times": ["search for the boundary's low forms, on the learned potential NEP89 (in LAMMPS) and the learned potential PET-MAD, 2 runs: 451 to 474 s each on 16 vCPUs (AMD EPYC, Intel Xeon).", "r²SCAN relaxation of the bulk, in our DFT code (2 atoms): 21 s on 16 vCPUs (AMD EPYC).", "r²SCAN relaxation of one form of the boundary, with single points of it and of the perfect crystal, in our DFT code (44 atoms): 69 s on 16 vCPUs (AMD EPYC).", "choice of the supercell (176 atoms): 2 s on 16 vCPUs (AMD EPYC).", "r²SCAN relaxation of the boundary's supercell, in our DFT code, 2 runs (176 atoms): 28 to 91 s each on 16 vCPUs (AMD EPYC).", "search for the weakest cut, on the learned potential PET-MAD (44 atoms): 64 s on 16 vCPUs (AMD EPYC).", "r²SCAN relaxation and single point of the cleaved cell, in our DFT code (44 atoms): 993 s on 16 vCPUs (AMD EPYC).", "r²SCAN single points of the bicrystal and the perfect crystal, in our DFT code (44 atoms): 274 s on 16 vCPUs (AMD EPYC).", "PBEsol relaxation of the bulk, in our DFT code (2 atoms): 11 s on 16 vCPUs (AMD EPYC).", "PBEsol single points of the bicrystal and the perfect crystal, in our DFT code (22 atoms): 87 s on 16 vCPUs (AMD EPYC).", "PBEsol single point of the cleaved cell, in our DFT code (44 atoms): 76 s on 16 vCPUs (AMD EPYC).", "RPBE relaxation of the bulk, in our DFT code (2 atoms): 16 s on 16 vCPUs (AMD EPYC).", "RPBE single points of the bicrystal and the perfect crystal, in our DFT code (44 atoms): 79 s on 16 vCPUs (AMD EPYC).", "RPBE single point of the cleaved cell, in our DFT code (44 atoms): 131 s on 16 vCPUs (AMD EPYC)."]}